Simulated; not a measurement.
{"material": "P6₃/mmc SrCuAs(10-10) on P4/nmm PrOCl(001)", "family": "junctions of semiconductors and insulators", "design": {"substrate": "PrOCl", "film": "SrCuAs", "fit": 1}, "method": "One abrupt interface between two stoichiometric slabs in vacuum, at 0 K, with the film strained to the substrate. Indices are on the axes of each space group's standard setting. Each crystal was relaxed beforehand in r²SCAN+rVV10 in VASP. The learned potential PET-MAD ranked its faces and endings, and with D3 chose the arrangement, and but for magnetic metals and some other magnets set the film's thinning and inner displacements and each slab's far face, which DFT holds as they are. r²SCAN+rVV10 in our DFT code (PAW, 480 eV, dipole correction) relaxed up to 6 Å on each side of the interface, and the same atoms of each slab alone, for up to three pairs of endings. The values are those of the pair with the highest work of separation less the cost of its two cuts, which is the potential's less what the bare slabs gain in DFT. Band edges are those of the unstrained bulk crystals in HSE06, plus any spin–orbit shift from r²SCAN in VASP, lined up by the atoms' potentials in each slab's middle, and followed to the interface along any field there.", "check_against_measurements": {"summary": "The valence offsets were compared with published measurements on 103 pairs, whatever face was measured, and the conduction offsets on 40, many of them derived from measured gaps. They were 0.91 and 0.93 eV off (root mean square). Half of the valence offsets were within 0.38 eV, but 19 missed by over 1 eV, and the worst by 3.9 eV. Sorted afterwards, those with a face that is said to be made neutral by a partly filled plane, or with a warning of a field, did no better than predicting no change, and those with a gap of over 6 eV were about 1.2 eV off. The work and the dipole are unchecked. About a fifth of the library was added after this comparison: most of its magnets, ordered alloys and semimetals, every crystal of over 24 atoms, and those with Pr, Nd or a noble gas.", "properties": {"valence offset": {"bar": "missed, with a mean error in a change of 0.92 eV, against a bar of 0.35 and 1.76 for predicting no change", "least_change_taken_as_resolved": "0.95 eV"}, "conduction offset": {"bar": "missed, with a mean error in a change of 0.70 eV, against a bar of 0.35 and 1.42 for predicting no change", "least_change_taken_as_resolved": "0.95 eV"}}}, "warnings": ["The 4f electrons of Pr are held in the core, as for a trivalent atom, by pslibrary's PAW files with an added f projector that was set by agreement with VASP.", "In real PrOCl, 4f levels can lie inside this gap, which may then be narrower by over 1 eV, with a higher valence edge, and neither code has them.", "Nothing tests how far the two crystals would react in time, or whether this interface could be grown. Other faces, endings or oxygen contents can give very different values."], "substrate": {"formula": "PrOCl", "space_group": "P4/nmm", "lattice_lengths_A": [4.068, 4.068, 6.804], "face": "(001)", "cells_in_the_ending": 1, "outer_planes_before_relaxing": "Cl, Pr at 1.3 Å, O₂ at 2.5 Å", "on_the_relaxed_bare_face": "each element's outermost atom lies at a depth of 0.0 Å for Cl, 1.4 Å for Pr and 2.6 Å for O", "hse06_gap_eV": 5.89, "r2scan_rvv10_gap_without_spin_orbit_coupling_eV": 4.99, "spin_orbit_coupling_included": true, "bare_ionisation_energy_eV": 7.99, "bare_electron_affinity_eV": 2.09}, "film": {"formula": "SrCuAs", "space_group": "P6_3/mmc", "lattice_lengths_A": [4.242, 4.242, 8.512], "face": "(10-10)", "cells_in_the_ending": 1, "outer_planes_before_relaxing": "Cu, As at 1.2 Å, Sr₂ at 2.4 Å", "on_the_relaxed_bare_face": "each element's outermost atom lies at a depth of 0.0 Å for Cu, 0.9 Å for As and 2.2 Å for Sr", "note": "The lattice lengths are the unstrained crystal's, and the bare levels the strained film's.", "hse06_gap_eV": 0.52, "r2scan_rvv10_gap_without_spin_orbit_coupling_eV": 0.11, "spin_orbit_coupling_included": true, "bare_ionisation_energy_eV": 3.35, "bare_electron_affinity_eV": 2.83}, "fit": "1 cell of SrCuAs(10-10) on 2 of PrOCl(001), with [1-210] along [100], in 33.1 Å² and 72 atoms; the film is strained by −4.1% and −4.4% in the plane and +2.1% along its normal", "values": {"valence_offset_eV": 4.72, "conduction_offset_eV": -0.64, "work_of_separation_J_per_m2": 0.58, "shortest_distance_across_A": 2.59, "interface_dipole_eV": 0.09, "alignment": "straddling (type I), with the lower conduction edge in SrCuAs and the higher valence edge in SrCuAs"}, "standard_errors": {}, "definitions": {"valence_offset_eV": "The film's valence edge less the substrate's.", "conduction_offset_eV": "The film's conduction edge less the substrate's.", "work_of_separation_J_per_m2": "The energy to part the interface into two relaxed slabs, with the film still strained.", "shortest_distance_across_A": "The shortest distance between an atom of the substrate and one of the film.", "interface_dipole_eV": "How far joining raises the film's levels against the substrate's, from where a common vacuum level puts them."}, "search": ["the learned potential PET-MAD, with D3's dispersion, relaxed 32 placings, and has a work of separation of 0.72 J/m² for this one", "PrOCl ends, before relaxing and in one cell of its face, in Cl, Pr at 1.3 Å, O₂ at 2.5 Å", "SrCuAs ends, before relaxing and in one cell of its face, in Cu, As at 1.2 Å, Sr₂ at 2.4 Å", "the potential has no spin, and was given La in place of Pr"], "other_endings": [], "bonding": "shortest distance across 2.59 Å (Cu–Cl, the film's atom first); contacts within 1.17 times their covalent radii and 0.7 Å of both atoms' shortest: Cu–Cl 6.0 per nm² at 2.59–2.65 Å, Cu–Pr 6.0 per nm² at 3.23 Å, Sr–Cl 3.0 per nm² at 3.28 Å, As–Pr 3.0 per nm² at 3.52 Å", "structure": {"cell_A": [[4.068, 0.0, 0.0], [0.0, 8.136, 0.0], [0.0, 0.0, 57.6]], "symbols": "Cl Pr O O Pr Cl Cl Pr O O Pr Cl Cl Pr O O Pr Cl Cl Pr O O Pr Cl Cl Pr O O Pr Cl Cl Pr O O Pr Cl Cu As Sr Sr Cu As Cu As Sr Sr Cu As Cu As Sr Sr Cu As Cu As Sr Sr Cu As Cu As Sr Sr Cu As Cu As Sr Sr As Cu", "substrate_atoms": 36, "positions_from_the_learned_potential_A": [[2.03, 0.0, 7.16], [0.0, 2.03, 8.58], [0.01, 0.0, 9.81], [2.04, 2.03, 9.81], [2.04, 0.0, 11.03], [0.0, 2.03, 12.41], [2.03, 0.0, 14.15], [0.0, 2.03, 15.48], [0.0, 0.0, 16.68], [2.03, 2.03, 16.68], [2.03, 0.0, 17.88], [0.0, 2.03, 19.21], [2.03, 0.0, 20.96], [4.07, 2.05, 22.28], [0.0, 0.0, 23.46], [2.04, 2.06, 23.54], [2.03, 8.14, 24.67], [4.06, 1.75, 26.22], [2.03, 4.07, 7.16], [0.0, 6.1, 8.58], [0.01, 4.07, 9.81], [2.04, 6.1, 9.81], [2.04, 4.07, 11.03], [0.0, 6.1, 12.41], [2.03, 4.07, 14.15], [0.0, 6.1, 15.48], [0.0, 4.07, 16.68], [2.03, 6.1, 16.68], [2.03, 4.07, 17.88], [0.0, 6.1, 19.21], [2.03, 4.07, 20.96], [0.0, 6.08, 22.28], [0.0, 4.07, 23.61], [2.04, 6.07, 23.54], [2.04, 4.07, 24.79], [0.0, 6.36, 26.2], [2.03, 0.0, 50.44], [4.07, 8.14, 49.5], [2.04, 6.07, 48.22], [2.03, 2.08, 48.22], [4.07, 0.0, 47.02], [0.0, 4.07, 47.0], [2.03, 4.08, 45.72], [2.03, 0.0, 45.77], [4.07, 6.11, 44.5], [4.07, 2.04, 44.5], [2.03, 0.0, 43.26], [2.03, 4.07, 43.25], [4.07, 4.07, 41.98], [4.07, 0.0, 41.99], [2.03, 6.11, 40.75], [2.03, 2.04, 40.75], [4.07, 0.0, 39.51], [4.07, 4.07, 39.5], [2.03, 4.07, 38.23], [2.03, 0.0, 38.24], [4.07, 6.11, 37.0], [4.07, 2.04, 37.0], [2.03, 0.0, 35.76], [2.03, 4.07, 35.75], [4.07, 4.07, 34.48], [4.07, 0.0, 34.49], [2.03, 6.11, 33.25], [2.03, 2.03, 33.25], [4.07, 0.01, 32.02], [4.07, 4.07, 32.01], [2.03, 4.07, 30.79], [2.03, 0.0, 30.75], [4.07, 6.17, 29.46], [0.0, 1.97, 29.44], [2.03, 4.06, 28.4], [4.07, 4.09, 27.34]], "relaxed_positions_A": [[2.03, 0.0, 7.16], [0.0, 2.03, 8.58], [0.01, 0.0, 9.81], [2.04, 2.03, 9.81], [2.04, 0.0, 11.03], [0.0, 2.03, 12.41], [2.03, 0.0, 14.15], [0.0, 2.03, 15.48], [0.0, 0.0, 16.68], [2.03, 2.03, 16.68], [2.03, 0.0, 17.88], [0.0, 2.03, 19.21], [2.03, 0.0, 20.96], [4.07, 2.05, 22.3], [-0.0, -0.0, 23.41], [2.03, 2.06, 23.5], [2.03, 8.14, 24.64], [4.07, 1.71, 26.12], [2.03, 4.07, 7.16], [0.0, 6.1, 8.58], [0.01, 4.07, 9.81], [2.04, 6.1, 9.81], [2.04, 4.07, 11.03], [0.0, 6.1, 12.41], [2.03, 4.07, 14.15], [0.0, 6.1, 15.48], [0.0, 4.07, 16.68], [2.03, 6.1, 16.68], [2.03, 4.07, 17.88], [0.0, 6.1, 19.21], [2.03, 4.07, 20.96], [-0.0, 6.08, 22.3], [-0.0, 4.07, 23.58], [2.03, 6.07, 23.5], [2.03, 4.07, 24.76], [-0.0, 6.42, 26.12], [2.03, 0.01, 50.37], [4.07, 8.14, 49.42], [2.04, 6.07, 48.15], [2.03, 2.08, 48.14], [4.07, 0.01, 46.95], [0.0, 4.07, 46.93], [2.03, 4.08, 45.64], [2.03, 0.0, 45.69], [4.07, 6.11, 44.42], [4.07, 2.04, 44.42], [2.03, 0.01, 43.19], [2.03, 4.07, 43.18], [4.07, 4.07, 41.91], [4.07, 0.01, 41.92], [2.03, 6.11, 40.67], [2.03, 2.04, 40.67], [4.07, 0.01, 39.44], [4.07, 4.07, 39.42], [2.03, 4.07, 38.16], [2.03, 0.01, 38.17], [4.07, 6.11, 36.92], [4.07, 2.04, 36.92], [2.03, 0.01, 35.68], [2.03, 4.07, 35.67], [4.07, 4.07, 34.41], [4.07, 0.01, 34.42], [2.03, 6.11, 33.17], [2.03, 2.04, 33.17], [4.07, 0.01, 31.96], [4.07, 4.07, 31.91], [2.03, 4.07, 30.7], [2.03, 0.01, 30.69], [4.07, 6.18, 29.41], [-0.0, 1.96, 29.39], [2.03, 4.07, 28.28], [4.07, 4.1, 27.27]], "largest_force_eV_per_A": 0.058}, "notes_on_the_results": {"warnings": ["In the slab of SrCuAs, the elements' potentials have shifted from the bulk's by amounts that differ by 0.48 eV, and their mean places its edges."]}, "run_times": ["structure search with the learned potential PET-MAD and D3 (72 atoms): 113 s on 16 vCPUs (AMD EPYC).", "r²SCAN+rVV10 potentials and edges of a bulk crystal in our DFT code, 2 runs (6 atoms): 6 to 8 s each on 16 vCPUs (AMD EPYC).", "HSE06 band edges of a bulk crystal in our DFT code (6 atoms): 62 s on 16 vCPUs (AMD EPYC).", "HSE06 band edges of a bulk crystal in our DFT code (6 atoms): 10 s on 16 vCPUs (AMD EPYC).", "r²SCAN+rVV10 relaxation of a slab in our DFT code, 3 runs (36 to 72 atoms): 57 to 356 s each on 16 vCPUs (Intel Xeon).", "r²SCAN+rVV10 single point of a slab in our DFT code, 3 runs (36 to 72 atoms): 36 to 279 s each on 16 vCPUs (Intel Xeon)."]}